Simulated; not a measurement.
{"material": "P6₃/mmc Ru(10-10) on Aem2 Bi₂TeO₅(100)", "family": "metals on semiconductors and insulators", "design": {"substrate": "Bi2TeO5", "film": "Ru", "fit": 1}, "method": "One abrupt interface between two stoichiometric slabs in vacuum, at 0 K, with the film strained to the substrate. Indices are on the axes of each space group's standard setting. Each crystal was relaxed beforehand in r²SCAN+rVV10 in VASP. The learned potential PET-MAD ranked its faces and endings, and with D3 chose the arrangement, and but for magnetic metals and some other magnets set the film's thinning and inner displacements and each slab's far face, which DFT holds as they are. r²SCAN+rVV10 in our DFT code (PAW, 480 eV, dipole correction) relaxed up to 6 Å on each side of the interface, and the same atoms of each slab alone, for up to three pairs of endings. The values are those of the pair with the highest work of separation less the cost of its two cuts, which is the potential's less what the bare slabs gain in DFT. Band edges are those of the unstrained bulk crystals in HSE06, plus any spin–orbit shift from r²SCAN in VASP, lined up by the atoms' potentials in each slab's middle, and followed to the interface along any field there.", "check_against_measurements": {"summary": "The barriers were compared with published measurements on 249 pairs, whatever face was measured and with a pair's two barriers related by its measured gap, and were 0.45 eV off for electrons and 0.53 for holes (root mean square), with the largest misses on wide gaps. Their differences between two substrates under one metal beat predicting none, though for electrons only narrowly without the gaps of over 5 eV, but those between two metals on one substrate didn't: they were 0.44 eV off against 0.38, though 70% of those measured at 0.2 eV or more had the right sign. The works were compared with those of 62 pairs, mostly from liquid drops on ceramics or glass and then raised by 28% (the median by which the solid metals' calculated surface energies exceed their liquids' measured surface tensions), and were 0.76 J/m² too high on average, most of all on nitrides, SiC and diamond, and their differences were worse than predicting none (1.04 against 0.54 J/m²). The dipole is unchecked. Where two metals' barriers were calculated to differ by 0.65 eV or more, the measured difference was typically a third of that, so a ranking of metals is the calculation's, and may not hold in real contacts. The 25 electron barriers that were calculated at 0.6 eV or less, with 1.5 eV or more for holes, were 0.5 eV too low on average. About a fifth of the library was added after this comparison: most of its magnets, ordered alloys and semimetals, every crystal of over 24 atoms, and those with Pr, Nd or a noble gas. Eleven electron barriers with those metals, seven of them Cr's, were then 0.77 eV off, or 0.43 without Cr on BN, which was 2.2 eV too low. Three more were stopped unfinished.", "properties": {"electron barrier": {"bar": "missed, with an error in a change of substrate of 0.63 eV, against a bar of 0.40 and 1.31 for predicting no change", "least_change_taken_as_resolved": "0.65 eV"}, "hole barrier": {"bar": "missed, with an error in a change of substrate of 0.80 eV, against a bar of 0.40 and 1.71 for predicting no change", "least_change_taken_as_resolved": "0.8 eV"}}, "failed": {"a barrier's change between two metals on one substrate": "an error of 0.44 eV, against a bar of 0.40 and 0.38 for predicting no change", "work of separation": "an error in a change of 1.04 J/m², against a bar of 0.45 and 0.54 for predicting no change"}}, "known_limit": "Against measurements of liquid metals on crystals with a gap, this method's works of separation did worse than predicting no change. They are those of ideal, clean faces, and can be many times the measured ones, above all on diamond, SiC and nitrides. Our DFT code often warns that a k-mesh, which is shifted off Γ, lacks the crystal's symmetry. For 107 bulk crystals with that warning, the HSE06 gaps were within 0.1 eV of VASP's. Its effect on the slabs is untested.", "warnings": ["Only those faces of Bi₂TeO₅ that have small cells were tried, so it may have one of lower energy.", "Nothing tests how far the two crystals would react in time, or whether this interface could be grown. Other faces, endings or oxygen contents can give very different values."], "substrate": {"formula": "Bi2TeO5", "space_group": "Aem2", "lattice_lengths_A": [11.521, 16.439, 5.494], "face": "(100)", "cells_in_the_ending": 1, "outer_planes_before_relaxing": "O₂, BiTe₂ at 0.7 Å, O₂ at 1.6 Å, O₂ at 2.3 Å", "on_the_relaxed_bare_face": "each element's outermost atom lies at a depth of 0.0 Å for O, 0.6 Å for Bi and 0.7 Å for Te", "hse06_gap_eV": 3.09, "r2scan_rvv10_gap_without_spin_orbit_coupling_eV": 2.47, "spin_orbit_coupling_included": true, "bare_ionisation_energy_eV": 6.16, "bare_electron_affinity_eV": 3.07}, "film": {"formula": "Ru", "space_group": "P6_3/mmc", "lattice_lengths_A": [2.699, 2.699, 4.267], "face": "(10-10)", "cells_in_the_ending": 1, "outer_planes_before_relaxing": "Ru, Ru at 0.8 Å, Ru at 2.3 Å", "note": "The lattice lengths are the unstrained crystal's, and the bare levels the strained film's.", "bare_work_function_eV": 4.81}, "fit": "4 cells of Ru(10-10) on 1 of Bi₂TeO₅(100), with [1-210] along [001], in 45.2 Å² and 104 atoms; the film is strained by +1.8% and −3.7% in the plane and +0.8% along its normal", "values": {"electron_barrier_eV": 0.92, "hole_barrier_eV": 2.17, "work_of_separation_J_per_m2": 1.34, "shortest_distance_across_A": 2.03, "interface_dipole_eV": 0.82}, "standard_errors": {}, "definitions": {"electron_barrier_eV": "The substrate's conduction edge less the Fermi level.", "hole_barrier_eV": "The Fermi level less the substrate's valence edge.", "work_of_separation_J_per_m2": "The energy to part the interface into two relaxed slabs, with the film still strained.", "shortest_distance_across_A": "The shortest distance between an atom of the substrate and one of the film.", "interface_dipole_eV": "How far joining raises the film's levels against the substrate's, from where a common vacuum level puts them."}, "search": ["the learned potential PET-MAD, with D3's dispersion, relaxed 32 placings, and has a work of separation of 1.40 J/m² for this one", "Bi₂TeO₅ ends, before relaxing and in one cell of its face, in O₂, BiTe₂ at 0.7 Å, O₂ at 1.6 Å, O₂ at 2.3 Å", "Ru ends, before relaxing and in one cell of its face, in Ru, Ru at 0.8 Å, Ru at 2.3 Å"], "other_endings": [], "bonding": "shortest distance across 2.03 Å (Ru–O, the film's atom first); contacts within 1.17 times their covalent radii and 0.7 Å of both atoms' shortest: Ru–O 4.4 per nm² at 2.03–2.10 Å, Ru–Te 4.4 per nm² at 2.54–3.04 Å, Ru–Bi 2.2 per nm² at 3.37 Å", "structure": {"cell_A": [[5.494, 0.0, 0.0], [2.747, 8.22, 0.0], [0.0, 0.0, 48.0]], "symbols": "O O Bi Te Te O O O O O Bi Bi Bi O O O O O O Bi Bi Bi O O O O O Te Te Bi O O O O Bi Te Te O O O O O Bi Bi Bi O O O O O O Bi Bi Bi O O O O O Te Te Bi O O Ru Ru Ru Ru Ru Ru Ru Ru Ru Ru Ru Ru Ru Ru Ru Ru Ru Ru Ru Ru Ru Ru Ru Ru Ru Ru Ru Ru Ru Ru Ru Ru Ru Ru Ru Ru Ru Ru Ru Ru", "substrate_atoms": 64, "positions_from_the_learned_potential_A": [[7.11, 5.81, 7.36], [1.6, 2.39, 7.36], [5.74, 4.11, 7.94], [2.98, 6.9, 8.05], [2.97, 1.32, 8.05], [4.08, 5.64, 8.9], [4.06, 2.6, 8.9], [7.61, 7.55, 9.58], [2.12, 0.67, 9.59], [6.39, 4.1, 9.88], [2.83, 4.11, 10.92], [5.72, 6.83, 11.04], [5.72, 1.39, 11.04], [7.27, 5.58, 12.1], [1.77, 2.64, 12.1], [4.1, 0.0, 12.3], [1.35, 0.0, 12.3], [4.52, 2.64, 12.51], [4.52, 5.58, 12.51], [2.98, 1.4, 13.57], [2.98, 6.82, 13.57], [5.57, 4.11, 13.69], [3.63, 4.11, 14.71], [4.87, 0.73, 15.04], [4.87, 7.49, 15.04], [1.32, 2.61, 15.72], [6.82, 5.61, 15.72], [5.77, 1.31, 16.56], [5.77, 6.91, 16.56], [2.9, 4.11, 16.64], [4.43, 2.39, 17.31], [4.43, 5.83, 17.31], [7.17, 5.83, 18.82], [1.68, 2.39, 18.82], [5.65, 4.11, 19.49], [3.03, 6.91, 19.57], [3.03, 1.31, 19.57], [4.07, 5.61, 20.41], [4.07, 2.61, 20.41], [7.62, 7.49, 21.09], [2.13, 0.73, 21.09], [6.38, 4.11, 21.42], [2.83, 4.11, 22.44], [5.73, 6.82, 22.56], [5.73, 1.4, 22.56], [7.27, 5.58, 23.62], [1.77, 2.64, 23.62], [4.1, 0.0, 23.83], [1.35, 0.0, 23.83], [4.48, 2.65, 23.96], [4.52, 5.61, 24.06], [2.99, 1.47, 25.11], [2.92, 6.86, 25.03], [5.53, 4.1, 25.21], [3.56, 3.99, 26.17], [4.94, 0.7, 26.43], [4.84, 8.1, 27.13], [1.14, 2.66, 27.2], [6.47, 5.68, 27.0], [5.73, 1.23, 28.06], [5.73, 6.88, 28.26], [2.69, 4.08, 28.07], [4.09, 2.25, 28.59], [4.04, 6.0, 28.62], [2.55, 0.36, 40.64], [3.92, 2.42, 39.95], [3.92, 0.37, 38.41], [5.29, 2.42, 37.64], [2.54, 0.37, 36.05], [3.92, 2.42, 35.28], [3.92, 0.35, 33.7], [5.27, 2.42, 32.95], [2.53, 0.39, 31.4], [3.95, 2.39, 30.64], [5.29, 0.36, 40.64], [1.17, 2.42, 39.95], [1.17, 0.37, 38.41], [2.54, 2.42, 37.64], [5.29, 0.37, 36.05], [1.17, 2.42, 35.3], [1.17, 0.37, 33.71], [2.56, 2.42, 32.95], [5.33, 0.36, 31.41], [1.18, 2.44, 30.71], [2.55, 4.47, 40.64], [3.92, 6.53, 39.95], [3.92, 4.47, 38.41], [5.29, 6.53, 37.64], [2.54, 4.48, 36.05], [3.92, 6.53, 35.29], [3.91, 4.48, 33.7], [5.27, 6.53, 32.93], [2.56, 4.46, 31.4], [3.9, 6.52, 30.65], [5.29, 4.47, 40.64], [6.67, 6.53, 39.95], [6.66, 4.47, 38.41], [2.54, 6.53, 37.64], [5.29, 4.48, 36.05], [6.66, 6.53, 35.3], [6.66, 4.48, 33.7], [2.54, 6.52, 32.93], [5.29, 4.46, 31.39], [6.67, 6.57, 30.67]], "relaxed_positions_A": [[7.11, 5.81, 7.36], [1.6, 2.39, 7.36], [5.74, 4.11, 7.94], [2.98, 6.9, 8.05], [2.97, 1.32, 8.05], [4.08, 5.64, 8.9], [4.06, 2.6, 8.9], [7.61, 7.55, 9.58], [2.12, 0.67, 9.59], [6.39, 4.1, 9.88], [2.83, 4.11, 10.92], [5.72, 6.83, 11.04], [5.72, 1.39, 11.04], [7.27, 5.58, 12.1], [1.77, 2.64, 12.1], [4.1, 0.0, 12.3], [1.35, 0.0, 12.3], [4.52, 2.64, 12.51], [4.52, 5.58, 12.51], [2.98, 1.4, 13.57], [2.98, 6.82, 13.57], [5.57, 4.11, 13.69], [3.63, 4.11, 14.71], [4.87, 0.73, 15.04], [4.87, 7.49, 15.04], [1.32, 2.61, 15.72], [6.82, 5.61, 15.72], [5.77, 1.31, 16.56], [5.77, 6.91, 16.56], [2.9, 4.11, 16.64], [4.43, 2.39, 17.31], [4.43, 5.83, 17.31], [7.17, 5.83, 18.82], [1.68, 2.39, 18.82], [5.65, 4.11, 19.49], [3.03, 6.91, 19.57], [3.03, 1.31, 19.57], [4.07, 5.61, 20.41], [4.07, 2.61, 20.41], [7.62, 7.49, 21.09], [2.13, 0.73, 21.09], [6.38, 4.11, 21.42], [2.83, 4.11, 22.44], [5.73, 6.82, 22.56], [5.73, 1.4, 22.56], [7.27, 5.58, 23.62], [1.77, 2.64, 23.62], [4.1, 0.0, 23.83], [1.35, 0.0, 23.83], [4.48, 2.66, 23.94], [4.53, 5.62, 24.06], [3.01, 1.5, 25.11], [2.91, 6.88, 25.02], [5.53, 4.1, 25.2], [3.54, 3.92, 26.13], [5.02, 0.78, 26.33], [4.91, 8.16, 27.21], [1.14, 2.71, 27.25], [6.44, 5.71, 26.99], [5.74, 1.23, 28.01], [5.72, 6.87, 28.3], [2.72, 4.09, 28.06], [4.11, 2.26, 28.57], [3.98, 6.07, 28.58], [2.54, 0.34, 40.68], [3.91, 2.39, 39.99], [3.91, 0.34, 38.45], [5.28, 2.4, 37.67], [2.53, 0.34, 36.09], [3.91, 2.4, 35.3], [3.92, 0.33, 33.72], [5.28, 2.4, 32.99], [2.52, 0.38, 31.43], [3.94, 2.37, 30.59], [5.28, 0.34, 40.68], [1.16, 2.39, 39.99], [1.16, 0.34, 38.45], [2.53, 2.4, 37.67], [5.28, 0.34, 36.09], [1.16, 2.4, 35.31], [1.16, 0.34, 33.72], [2.54, 2.4, 32.99], [5.31, 0.35, 31.44], [1.17, 2.4, 30.66], [2.54, 4.45, 40.68], [3.91, 6.5, 39.99], [3.91, 4.45, 38.45], [5.28, 6.51, 37.67], [2.53, 4.45, 36.09], [3.91, 6.51, 35.31], [3.91, 4.46, 33.71], [5.27, 6.51, 32.93], [2.55, 4.41, 31.41], [3.88, 6.47, 30.64], [5.28, 4.45, 40.68], [6.66, 6.5, 39.99], [6.66, 4.45, 38.45], [2.53, 6.51, 37.67], [5.28, 4.45, 36.09], [6.65, 6.5, 35.31], [6.66, 4.46, 33.71], [2.53, 6.5, 32.95], [5.29, 4.4, 31.41], [6.65, 6.56, 30.65]], "largest_force_eV_per_A": 0.077}, "run_times": ["structure search with the learned potential PET-MAD and D3 (104 atoms): 208 s on 16 vCPUs (Intel Xeon).", "r²SCAN+rVV10 potentials and edges of a bulk crystal in our DFT code (32 atoms): 11 s on 16 vCPUs (AMD EPYC).", "HSE06 band edges of a bulk crystal in our DFT code (32 atoms): 25 s on 60 vCPUs (AMD EPYC).", "r²SCAN+rVV10 relaxation of a slab in our DFT code, 3 runs (40 to 104 atoms): 37 to 277 s each on 16 vCPUs (AMD EPYC, Intel Xeon).", "r²SCAN+rVV10 single point of a slab in our DFT code, 3 runs (40 to 104 atoms): 54 to 280 s each on 16 vCPUs (AMD EPYC, Intel Xeon)."]}